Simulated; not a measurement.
{"title": "N dissolved in Pt, between its sites and at its vacancies", "series": ["Light impurities in Pt, at vacancies", "Light impurities in Pt, between the sites", "N in elemental metals, at vacancies", "N in elemental metals, between the sites"], "method": "Plane-wave PAW DFT in VASP 6.6.1, in a neutral periodic cell of the ideal crystal, of fixed size, with no spin–orbit coupling. The supercells have no spin, though PBEsol tested the guest's main structures for a moment. The learned potentials PET-OMat-S 1.0 and PET-MAD-S 1.6 proposed structures and shaped the optimiser's steps, and give none of the values. r²SCAN relaxed them with quicker settings: a coarse 2×2×2 k-mesh, a smearing of 0.2 eV, a cutoff of 400 eV, and softer PAW datasets, some with fewer semicore shells. Those also gave the guest's force constants, by central differences with the host held still. Its final energies are single points at 500 eV, with the recommended or harder datasets, on a 5×5×5 mesh in the coarse mesh's density (Harris's energy), extrapolated from a smearing of 0.1 eV to none. For those each structure was given any symmetry that it had within 0.1 Å, and stretched to those datasets' lattice, which was relaxed at 800 eV. r²SCAN+rVV10, PBEsol and RPBE gave single points at those structures on the coarse mesh, stretched to each one's own lattice (for r²SCAN+rVV10 only to first order, by the pressure), and take r²SCAN's correction for the mesh and its force constants. Each relaxed its own gases and elements.", "search": "Each potential relaxed the guest from starts all over the crystal and within 2.8 Å of each vacancy, and shook the lowest forms. r²SCAN screened the unlike low ones by single points, and relaxed the likeliest. A lower form can be missed, and the guest meets no other defect or guest. Twenty random cases were searched again, harder and from another seed but with the same potentials. They gave no lower interstitial, and one trap that was 0.04 eV lower. ", "definitions": "A solution energy is that of putting one guest atom in the crystal, in the lowest form found, and is positive where that costs energy. It's static unless it has the zero-point energies, of the guest and the gas alone. At a vacancy the guest may take the empty site or lie beside it, and the removed atom joins the host. A binding energy is that gained when an interstitial guest meets a vacancy that is already there. A solubility is the guests per host atom in equilibrium with 1 bar of each named gas, for an ideal gas and guests that don't meet. Above about −2 it only says how far the guest's activity must fall for the solution to be dilute, and any compound that the guest forms with the host would cap it. Values at a temperature count the guest's own harmonic vibrations and its equivalent places, but not the host's vibrations, expansion, melting or changes of phase, which can be worth a decade or two. A relaxation volume is the defect's swelling of the crystal at a fixed shape: the rise in the cell's pressure times its volume, over the bulk modulus for an even scaling of the perfect crystal. A free crystal's can differ much where the crystal is anisotropic or its atoms shift under pressure, and a small one even in sign. The strain energy is roughly what the even swelling would release, and hasn't been taken off.", "known_errors": "The main method was set against measurements of B, C, N or O in metals, few of which are the metals of chips: 4 heats of solution were off by 35% on average (0.32 eV, at worst 0.76, and 1 too high), and their changes between hosts by 29%, with the right sign in 3 of the 3 large ones; 3 heats of solution under −2 eV were off by 3% on average (0.18 eV, at worst 0.25, and 2 too high), and their changes between hosts by 15%, with the right sign in 2 of the 2 large ones; 3 solubilities were off by 1.6 decades on average (at worst 1.6, and 1 too high). That missed our marks for the heats of solution. Any other quantity here is unchecked. In tests, a still finer mesh moved solution and binding energies by up to 0.07 eV (6%) in eight cases, harder datasets at 600 eV by up to 0.04 eV (1%) in six, and a self-consistent density moved five solution energies by up to 0.03 eV (1%). Seventeen metals' vacancies were within 3% of a second program's. The fine mesh's own correction can be 0.6 eV (20 to 60%), so the other methods, which borrow it, aren't wholly independent. The cell's size wasn't tested. Relaxation volumes come from the coarse mesh, and were up to 12% off for five interstitials, and probably about 20% for copper's vacancy, though one doubtful test gave 50%.", "doubts": ["In tests with spin in another program, r²SCAN gave this crystal moments, alone or around a vacancy, which are probably an error of that functional. These runs leave them out."], "host": {"name": "Pt", "structure": "face-centred cubic", "space_group": "Fm-3m (225)", "r²SCAN lattice constants, Å": [3.944, 3.944, 3.944], "r²SCAN bulk modulus, under a uniform stretch with no relaxation, GPa": 271, "supercell": "108 sites, about 12 Å or more from their images"}, "forms": {"as an interstitial": {"solution energy, eV": {"from N₂ gas": {"static": {"r²SCAN": 1.97, "r²SCAN+rVV10": 1.93, "PBEsol": 2.0, "RPBE": 2.29}, "with zero-point energies": {"r²SCAN": 2.02, "r²SCAN+rVV10": 1.97, "PBEsol": 2.05, "RPBE": 2.34}}, "from NH₃, leaving H₂": {"static": {"r²SCAN": 2.96, "r²SCAN+rVV10": 2.92, "PBEsol": 3.23, "RPBE": 3.1}, "with zero-point energies": {"r²SCAN": 2.57, "r²SCAN+rVV10": 2.53, "PBEsol": 2.84, "RPBE": 2.72}}}, "agreement": "r²SCAN, r²SCAN+rVV10, PBEsol and RPBE put the static solution energy from N₂ gas from 1.93 to 2.29 eV, a spread of 18% of r²SCAN's value.", "log₁₀ of the solubility in this form": {"under N₂": {"100 °C": {"r²SCAN": -31.3, "r²SCAN+rVV10": -30.7, "PBEsol": -31.7, "RPBE": -35.6}, "400 °C": {"r²SCAN": -19.3, "r²SCAN+rVV10": -19.0, "PBEsol": -19.5, "RPBE": -21.7}, "800 °C": {"r²SCAN": -13.7, "r²SCAN+rVV10": -13.5, "PBEsol": -13.9, "RPBE": -15.2}}, "under NH₃ and H₂": {"100 °C": {"r²SCAN": -34.5, "r²SCAN+rVV10": -34.0, "PBEsol": -38.2, "RPBE": -36.6}, "400 °C": {"r²SCAN": -18.6, "r²SCAN+rVV10": -18.3, "PBEsol": -20.6, "RPBE": -19.7}, "800 °C": {"r²SCAN": -11.0, "r²SCAN+rVV10": -10.8, "PBEsol": -12.3, "RPBE": -11.7}}}, "r²SCAN's lowest form": {"form": "The guest lies 1.71 Å from the nearest site, which is one of Pt.", "guest's nearest atoms' distances, Å": {"Pt": [1.92, 1.92, 1.92, 1.92]}, "guest's Bader charge, e": -0.67, "guest's Bader volume, Å³": 7.0, "quanta of the guest's vibrations, meV": [83, 83, 83], "relaxation volume, Å³": 11.9, "strain energy of the fixed cell, eV": 0.07, "atoms around the guest (x y z from it, Å)": "Pt -1.11 -1.11 1.11; Pt 1.11 -1.11 -1.11; Pt -1.11 1.11 -1.11; Pt 1.11 1.11 1.11; Pt -0.99 -2.97 -0.99; Pt 0.99 -2.97 0.99; Pt -2.97 -0.99 -0.99; Pt -0.99 -0.99 -2.97; Pt 0.99 -0.99 2.97; Pt 2.97 -0.99 0.99; Pt -2.97 0.99 0.99; Pt -0.99 0.99 2.97; Pt 0.99 0.99 -2.97; Pt 2.97 0.99 -0.99; Pt -0.99 2.97 0.99; Pt 0.99 2.97 -0.99"}}, "at a vacancy": {"lone vacancy's formation energy, eV": {"r²SCAN": 0.59, "r²SCAN+rVV10": 0.74, "PBEsol": 0.83, "RPBE": 0.54}, "solution energy, with the making of the vacancy, eV": {"from N₂ gas": {"static": {"r²SCAN": 2.46, "r²SCAN+rVV10": 2.55, "PBEsol": 2.71, "RPBE": 2.75}, "with zero-point energies": {"r²SCAN": 2.51, "r²SCAN+rVV10": 2.6, "PBEsol": 2.76, "RPBE": 2.79}}, "from NH₃, leaving H₂": {"static": {"r²SCAN": 3.45, "r²SCAN+rVV10": 3.55, "PBEsol": 3.94, "RPBE": 3.57}, "with zero-point energies": {"r²SCAN": 3.06, "r²SCAN+rVV10": 3.15, "PBEsol": 3.55, "RPBE": 3.18}}}, "binding energy, eV": {"static": {"r²SCAN": 0.1, "r²SCAN+rVV10": 0.11, "PBEsol": 0.12, "RPBE": 0.07}, "with zero-point energies": {"r²SCAN": 0.1, "r²SCAN+rVV10": 0.12, "PBEsol": 0.12, "RPBE": 0.08}}, "agreement": "r²SCAN, r²SCAN+rVV10, PBEsol and RPBE put the static binding energy from 0.07 to 0.12 eV, a spread of 50% of r²SCAN's value.", "note": "The guest is hardly bound, or repelled, at the places tried near that vacancy, and one further off may bind it more.", "log₁₀ of the vacancies per host atom that would trap half of the guests": {"100 °C": {"r²SCAN": -2.4, "r²SCAN+rVV10": -2.6, "PBEsol": -2.7, "RPBE": -2.1}, "400 °C": {"r²SCAN": -1.8, "r²SCAN+rVV10": -2.0, "PBEsol": -2.0, "RPBE": -1.7}, "800 °C": {"r²SCAN": -1.6, "r²SCAN+rVV10": -1.6, "PBEsol": -1.7, "RPBE": -1.5}}, "log₁₀ of the solubility in this form, with vacancies in equilibrium": {"under N₂": {"100 °C": {"r²SCAN": -36.8, "r²SCAN+rVV10": -38.0, "PBEsol": -40.2, "RPBE": -40.7}, "400 °C": {"r²SCAN": -21.9, "r²SCAN+rVV10": -22.5, "PBEsol": -23.8, "RPBE": -24.0}, "800 °C": {"r²SCAN": -14.9, "r²SCAN+rVV10": -15.3, "PBEsol": -16.1, "RPBE": -16.3}}, "under NH₃ and H₂": {"100 °C": {"r²SCAN": -40.0, "r²SCAN+rVV10": -41.3, "PBEsol": -46.7, "RPBE": -41.7}, "400 °C": {"r²SCAN": -21.1, "r²SCAN+rVV10": -21.8, "PBEsol": -24.8, "RPBE": -22.1}, "800 °C": {"r²SCAN": -12.2, "r²SCAN+rVV10": -12.6, "PBEsol": -14.5, "RPBE": -12.8}}}, "in r²SCAN": {"form": "The guest lies 1.64 Å from the nearest site, which is one of Pt. Site with no atom of its own within 0.7 Å: Pt (4.2 Å from the guest).", "guest's nearest atoms' distances, Å": {"Pt": [1.93, 1.93, 1.93, 1.94]}, "guest's Bader charge, e": -0.66, "guest's Bader volume, Å³": 7.1, "quanta of the guest's vibrations, meV": [81, 81, 82], "relaxation volume, Å³": 4.5, "strain energy of the fixed cell, eV": 0.01, "atoms around the guest (x y z from it, Å)": "Pt -1.12 1.07 -1.15; Pt -1.12 -1.15 1.07; Pt 1.09 -1.13 -1.13; Pt 1.11 1.12 1.12; Pt -0.96 0.96 2.91; Pt -0.96 2.91 0.96; Pt 0.99 2.91 -1.03; Pt 0.99 -1.03 2.91; Pt -2.97 0.94 0.94; Pt 2.96 0.95 -1.02; Pt 2.96 -1.02 0.95; Pt 0.98 0.94 -3.02; Pt 0.98 -3.02 0.94; Pt -2.97 -1.04 -1.04; Pt -0.99 -3.02 -1.04; Pt -0.99 -1.04 -3.02"}}}, "run_times": ["a perfect crystal, relaxed in r²SCAN in VASP, 3 runs (1 atoms): 50 to 105 s each on 32 vCPUs (AMD EPYC).", "a perfect crystal, relaxed in PBEsol in VASP, 2 runs (1 atoms): 38 to 56 s each on 32 vCPUs (AMD EPYC).", "a perfect crystal, relaxed in RPBE in VASP, 2 runs (1 atoms): 44 to 72 s each on 32 vCPUs (AMD EPYC).", "a perfect crystal, relaxed in r²SCAN+rVV10 in VASP, 2 runs (1 atoms): 81 to 87 s each on 32 vCPUs (AMD EPYC).", "a reference gas, relaxed in r²SCAN in VASP, with its vibrations, 3 runs (2 to 4 atoms): 197 to 542 s each on 16 vCPUs (AMD EPYC).", "a reference gas, relaxed in PBEsol in VASP, with its vibrations, 3 runs (2 to 4 atoms): 131 to 211 s each on 16 vCPUs (AMD EPYC).", "a reference gas, relaxed in RPBE in VASP, with its vibrations, 3 runs (2 to 4 atoms): 90 to 210 s each on 16 vCPUs (AMD EPYC).", "a reference gas, relaxed in r²SCAN+rVV10 in VASP, with its vibrations, 3 runs (2 to 4 atoms): 550 to 1,448 s each on 16 vCPUs (AMD EPYC).", "single points in r²SCAN and r²SCAN+rVV10 in VASP, with Bader charges by critic2, and r²SCAN's levels on the fine mesh, 5 runs (107 to 109 atoms): 2,286 to 7,906 s each on 32 vCPUs (AMD EPYC, Intel Xeon).", "a PBEsol single point in VASP, on the coarse mesh, 5 runs (107 to 109 atoms): 710 to 1,013 s each on 16 vCPUs (AMD EPYC, Intel Xeon).", "a RPBE single point in VASP, on the coarse mesh, 5 runs (107 to 109 atoms): 695 to 995 s each on 16 vCPUs (AMD EPYC).", "a search for forms and paths with the learned potential PET-OMat-S 1.0, which only proposes structures (109 atoms): 810 s on 8 vCPUs (AMD EPYC).", "a search for forms and paths with the learned potential PET-MAD-S 1.6, which only proposes structures (109 atoms): 1,140 s on 8 vCPUs (AMD EPYC).", "the choice of the next runs, with any further paths from the learned potential PET-OMat-S 1.0, 4 runs: 1 to 328 s each on 4 vCPUs (AMD EPYC, Intel Xeon).", "a r²SCAN single point in VASP, to screen a proposed structure, 12 runs (107 to 109 atoms): 675 to 1,517 s each on 16 vCPUs (AMD EPYC, Intel Xeon).", "a r²SCAN relaxation in VASP, with the guest's force constants, 3 runs (108 to 109 atoms): 2,380 to 4,703 s each on 32 vCPUs (AMD EPYC, Intel Xeon).", "a r²SCAN search for a saddle in VASP, with the guest's force constants and a descent to its ends (109 atoms): 8,630 s on 32 vCPUs (AMD EPYC).", "PBEsol single points in VASP, with and without spin, 3 runs (108 to 109 atoms): 1,774 to 2,081 s each on 16 vCPUs (AMD EPYC, Intel Xeon).", "a search for single sites' forms with the learned potential PET-MAD-S 1.6, which only proposes structures (107 atoms): 310 s on 4 vCPUs (AMD EPYC).", "a search for single sites' forms with the learned potential PET-OMat-S 1.0, which only proposes structures (107 atoms): 157 s on 4 vCPUs (AMD EPYC).", "a r²SCAN relaxation in VASP (107 atoms): 834 s on 32 vCPUs (Intel Xeon).", "a search for the guest's forms at a vacancy with the learned potential PET-OMat-S 1.0, which only proposes structures (108 atoms): 110 s on 8 vCPUs (Intel Xeon).", "a search for the guest's forms at a vacancy with the learned potential PET-MAD-S 1.6, which only proposes structures (108 atoms): 300 s on 8 vCPUs (AMD EPYC)."]}